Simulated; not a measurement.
{"series": "Paramagnetic pairs with Al on a site of Si in β-Si₃N₄, at the charge 0", "what_changes": "its partner (a small v is a vacancy)", "about": "These values are gathered from the members' own records, and the series may have further members that aren't given here. A pair of members is compared in the methods that have both. The methods disagree on it if two put it in opposite orders, each by more than any stated margin, and it's otherwise too close to tell if one is within that margin. Signs are counted likewise. A percentage is null where the mean size is within the margin. Agreement between methods doesn't show that they're right.", "quantities": [{"quantity": "the principal hyperfine coupling of ¹⁴N, for the shell and along the axis where it's largest in HSE06, in MHz", "methods_and_checks": ["These are calculated by DFT in VASP, in HSE06, a dielectric-dependent PBE0, r²SCAN and PBEsol, all at HSE06's static structure, with no spin–orbit coupling. Even in the hybrids, a small isotropic part can be off by tens of per cent or more for that reason, as each record's tests on radicals show. Each cell has one k-point. For the same spin density a coupling goes as 1/S. Against measured couplings, HSE06's median error in size was 7% for nuclei other than transition-metal guests' own, which passed our check, and 39% for those, which missed it: d³ and d⁵ ions were too small, and the d⁷ and d⁸ ions of Co, Ni and Cu too large."], "members": [{"member": "C_Si, S = 1/2", "HSE06": 97.4, "DD-PBE0": 97.2, "r²SCAN": 117.0, "PBEsol": 76.8}, {"member": "Hf_Si, S = 1/2", "HSE06": 86.7, "DD-PBE0": 86.5, "r²SCAN": 98.5, "PBEsol": 55.5}, {"member": "Mg_Si, S = 1/2", "HSE06": 89.3, "DD-PBE0": 89.5, "r²SCAN": 79.9, "PBEsol": 42.9}, {"member": "O_i, S = 1/2", "HSE06": 60.8, "DD-PBE0": 60.6, "r²SCAN": 66.9, "PBEsol": 44.6}, {"member": "Ti_Si, S = 1/2", "HSE06": 92.6, "DD-PBE0": 92.6, "r²SCAN": 99.3, "PBEsol": 53.8}], "agreement": {"margin": 1.0, "all methods": {"on_each_member's_sign": {"agree": 5, "disagree": 0}, "on_each_pair's_order": {"agree": 7, "disagree": 3}}, "DD-PBE0 against HSE06": {"on_each_member's_sign": {"agree": 5, "disagree": 0}, "on_each_pair's_order": {"agree": 10, "disagree": 0}, "mean_difference": -0.08, "mean_absolute_difference_as_percent_of_the_mean_size": 0.2, "mean_absolute_difference_in_changes_between_members_as_percent_of_their_mean_size": 1.3}, "r²SCAN against HSE06": {"on_each_member's_sign": {"agree": 5, "disagree": 0}, "on_each_pair's_order": {"agree": 8, "disagree": 1, "too_close_to_tell": 1}, "mean_difference": 6.96, "mean_absolute_difference_as_percent_of_the_mean_size": 12.6, "mean_absolute_difference_in_changes_between_members_as_percent_of_their_mean_size": 80.5}, "PBEsol against HSE06": {"on_each_member's_sign": {"agree": 5, "disagree": 0}, "on_each_pair's_order": {"agree": 7, "disagree": 3}, "mean_difference": -30.6, "mean_absolute_difference_as_percent_of_the_mean_size": 35.9, "mean_absolute_difference_in_changes_between_members_as_percent_of_their_mean_size": 99.4}}}, {"quantity": "the principal hyperfine coupling of ²⁹Si, for the shell and along the axis where it's largest in HSE06, in MHz", "methods_and_checks": ["These are calculated by DFT in VASP, in HSE06, a dielectric-dependent PBE0, r²SCAN and PBEsol, all at HSE06's static structure, with no spin–orbit coupling. Even in the hybrids, a small isotropic part can be off by tens of per cent or more for that reason, as each record's tests on radicals show. Each cell has one k-point. For the same spin density a coupling goes as 1/S. Against measured couplings, HSE06's median error in size was 7% for nuclei other than transition-metal guests' own, which passed our check, and 39% for those, which missed it: d³ and d⁵ ions were too small, and the d⁷ and d⁸ ions of Co, Ni and Cu too large."], "members": [{"member": "C_Si, S = 1/2", "HSE06": 32.5, "DD-PBE0": 32.4, "r²SCAN": 32.3, "PBEsol": 25.7}, {"member": "Hf_Si, S = 1/2", "HSE06": 25.8, "DD-PBE0": 25.8, "r²SCAN": 24.4, "PBEsol": 16.8}, {"member": "Mg_Si, S = 1/2", "HSE06": 27.9, "DD-PBE0": 28.0, "r²SCAN": 22.0, "PBEsol": 14.2}, {"member": "O_i, S = 1/2", "HSE06": -26.5, "DD-PBE0": -26.8, "r²SCAN": -29.0, "PBEsol": -30.7}, {"member": "Ti_Si, S = 1/2", "HSE06": 25.6, "DD-PBE0": 25.7, "r²SCAN": 23.4, "PBEsol": 16.1}], "agreement": {"margin": 1.0, "all methods": {"on_each_member's_sign": {"agree": 5, "disagree": 0}, "on_each_pair's_order": {"agree": 7, "disagree": 2, "too_close_to_tell": 1}}, "DD-PBE0 against HSE06": {"on_each_member's_sign": {"agree": 5, "disagree": 0}, "on_each_pair's_order": {"agree": 9, "disagree": 0, "too_close_to_tell": 1}, "mean_difference": -0.04, "mean_absolute_difference_as_percent_of_the_mean_size": 0.4, "mean_absolute_difference_in_changes_between_members_as_percent_of_their_mean_size": 0.8}, "r²SCAN against HSE06": {"on_each_member's_sign": {"agree": 5, "disagree": 0}, "on_each_pair's_order": {"agree": 7, "disagree": 2, "too_close_to_tell": 1}, "mean_difference": -2.44, "mean_absolute_difference_as_percent_of_the_mean_size": 8.8, "mean_absolute_difference_in_changes_between_members_as_percent_of_their_mean_size": 10.4}, "PBEsol against HSE06": {"on_each_member's_sign": {"agree": 5, "disagree": 0}, "on_each_pair's_order": {"agree": 7, "disagree": 2, "too_close_to_tell": 1}, "mean_difference": -8.64, "mean_absolute_difference_as_percent_of_the_mean_size": 31.2, "mean_absolute_difference_in_changes_between_members_as_percent_of_their_mean_size": 18.0}}}]}